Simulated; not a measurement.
{"series": "Ideal strengths of rock-salt NbN", "what_changes": "the load", "about": "These values are gathered from the members' own records, and the series may have further members that aren't given here. A pair of members is compared in the methods that have both. The methods disagree on it if two put it in opposite orders, each by more than any stated margin, and it's otherwise too close to tell if one is within that margin. Signs are counted likewise. A percentage is null where the mean size is within the margin. Agreement between methods doesn't show that they're right.", "quantities": [{"quantity": "the peak stress, in GPa", "methods_and_checks": [{"for": ["tension along [1 0 0]", "tension along [1 1 0]", "tension along [1 1 1]", "tension along [2 1 0]", "tension along [2 1 1]", "tension along [2 2 1]"], "about": "The ideal strength is the first peak of the true stress against the engineering strain, along a path that keeps the cell's periodicity and the symmetry that the load leaves. It is an upper bound for a crystal with no defects, and real ones usually fail far below it. Each functional followed its own path in VASP 6.6.1 (a patched build). On the cases calculated so far, the main method missed its check against published measurements, most of them taken from abstracts or at second hand: the limit in tension should be at least the strength of the best whiskers, nanowires and sheets, and was 2.4 times that at the median of 31 axes. But it was over 10% below in 5, mostly fcc metals along [1 1 0], whose measurements are themselves doubtful. Over all, the order was right in 84% of the pairs whose measurements differ by over 30%."}, {"for": ["compression along [1 0 0]", "compression along [1 1 0]", "compression along [1 1 1]", "uniaxial strain normal to (1 0 0)", "uniaxial strain normal to (1 1 0)", "uniaxial strain normal to (1 1 1)", "biaxial tension in (1 0 0)", "biaxial tension in (1 1 0)", "biaxial tension in (1 1 1)", "hydrostatic tension"], "about": "The ideal strength is the first peak of the true stress against the engineering strain, along a path that keeps the cell's periodicity and the symmetry that the load leaves. It is an upper bound for a crystal with no defects, and real ones usually fail far below it. Each functional followed its own path in VASP 6.6.1 (a patched build). Values of this sort haven't been checked against measurements."}, {"for": ["shear on (0 0 1) along [1 0 0]", "shear on (0 0 1) along [1 1 0]", "shear on (1 1 0) along [0 0 1]", "shear on (1 1 0) along [1 -1 0]", "shear on (1 1 1) along [-1 -1 2]", "shear on (1 1 1) along [1 -1 0]", "shear on (1 1 1) along [1 1 -2]"], "about": "The ideal strength is the first peak of the true stress against the engineering strain, along a path that keeps the cell's periodicity and the symmetry that the load leaves. It is an upper bound for a crystal with no defects, and real ones usually fail far below it. Each functional followed its own path in VASP 6.6.1 (a patched build). On the cases calculated so far, the main method missed its check against published measurements, most of them taken from abstracts or at second hand: a crystal's lowest limit in shear differed from the stress at an indenter's first pop-in by 38% (1.9 GPa) at the median of 22 crystals, and was the higher in 12, and the order was right in 83% of the pairs whose measurements differ by over 30%."}], "members": [{"member": "tension along [1 0 0]", "note": "In r²SCAN this structure is unstable, or nearly so, even with no load: its lowest phonon is 10.63i THz at q = (1, 0, 0), and its stiffness's least eigenvalue 65 GPa. So the values are those of a crystal that may distort only as far as its cell and symmetry allow.", "r2SCAN": 30.3, "PBEsol": 31.9, "RPBE": 25.3}, {"member": "tension along [1 1 0]", "note": "In r²SCAN this structure is unstable, or nearly so, even with no load: its lowest phonon is 10.63i THz at q = (1, 0, 0), and its stiffness's least eigenvalue 65 GPa. So the values are those of a crystal that may distort only as far as its cell and symmetry allow.", "r2SCAN": 12.3, "PBEsol": 14.5, "RPBE": 12.3}, {"member": "tension along [1 1 1]", "note": "In r²SCAN this structure is unstable, or nearly so, even with no load: its lowest phonon is 10.63i THz at q = (1, 0, 0), and its stiffness's least eigenvalue 65 GPa. So the values are those of a crystal that may distort only as far as its cell and symmetry allow. The peak is far out, so a distortion that the path forbids may well set in much earlier.", "r2SCAN": 101.4, "PBEsol": 102.3, "RPBE": 89.5}, {"member": "tension along [2 1 0]", "note": "In r²SCAN this structure is unstable, or nearly so, even with no load: its lowest phonon is 10.63i THz at q = (1, 0, 0), and its stiffness's least eigenvalue 65 GPa. So the values are those of a crystal that may distort only as far as its cell and symmetry allow.", "r2SCAN": 14.4, "PBEsol": 16.9, "RPBE": 14.4}, {"member": "tension along [2 1 1]", "note": "In r²SCAN this structure is unstable, or nearly so, even with no load: its lowest phonon is 10.63i THz at q = (1, 0, 0), and its stiffness's least eigenvalue 65 GPa. So the values are those of a crystal that may distort only as far as its cell and symmetry allow.", "r2SCAN": 38.0, "PBEsol": 41.2, "RPBE": 33.1}, {"member": "tension along [2 2 1]", "note": "In r²SCAN this structure is unstable, or nearly so, even with no load: its lowest phonon is 10.63i THz at q = (1, 0, 0), and its stiffness's least eigenvalue 65 GPa. So the values are those of a crystal that may distort only as far as its cell and symmetry allow. The functionals peak at very different strains, so they may not fail in the same way.", "PBEsol": 56.6}, {"member": "compression along [1 0 0]", "note": "In PBEsol there is no peak. The stress hadn't clearly fallen at a strain of 30.0%, where the path was ended. Its highest was 464.5 GPa. In r²SCAN this structure is unstable, or nearly so, even with no load: its lowest phonon is 10.63i THz at q = (1, 0, 0), and its stiffness's least eigenvalue 65 GPa. So the values are those of a crystal that may distort only as far as its cell and symmetry allow.", "r2SCAN": 431.2, "RPBE": 381.6}, {"member": "compression along [1 1 0]", "note": "In r²SCAN this structure is unstable, or nearly so, even with no load: its lowest phonon is 10.63i THz at q = (1, 0, 0), and its stiffness's least eigenvalue 65 GPa. So the values are those of a crystal that may distort only as far as its cell and symmetry allow.", "r2SCAN": 15.1, "PBEsol": 17.3, "RPBE": 15.3}, {"member": "compression along [1 1 1]", "note": "In r²SCAN this structure is unstable, or nearly so, even with no load: its lowest phonon is 10.63i THz at q = (1, 0, 0), and its stiffness's least eigenvalue 65 GPa. So the values are those of a crystal that may distort only as far as its cell and symmetry allow.", "r2SCAN": 36.5, "PBEsol": 37.4, "RPBE": 35.7}, {"member": "shear on (0 0 1) along [1 0 0]", "note": "In r²SCAN this structure is unstable, or nearly so, even with no load: its lowest phonon is 10.63i THz at q = (1, 0, 0), and its stiffness's least eigenvalue 65 GPa. So the values are those of a crystal that may distort only as far as its cell and symmetry allow.", "r2SCAN": 6.96, "PBEsol": 8.02, "RPBE": 7.0}, {"member": "shear on (0 0 1) along [1 1 0]", "note": "In r²SCAN this structure is unstable, or nearly so, even with no load: its lowest phonon is 10.63i THz at q = (1, 0, 0), and its stiffness's least eigenvalue 65 GPa. So the values are those of a crystal that may distort only as far as its cell and symmetry allow. The peak is far out, so a distortion that the path forbids may well set in much earlier.", "r2SCAN": 29.3, "PBEsol": 30.0, "RPBE": 26.6}, {"member": "shear on (1 1 0) along [0 0 1]", "note": "In r²SCAN this structure is unstable, or nearly so, even with no load: its lowest phonon is 10.63i THz at q = (1, 0, 0), and its stiffness's least eigenvalue 65 GPa. So the values are those of a crystal that may distort only as far as its cell and symmetry allow. The peak is far out, so a distortion that the path forbids may well set in much earlier. In PBEsol the structure changes abruptly, or the stress dips, just past 48.1% strain and 61.5 GPa, so its highest stress may be another form's.", "r2SCAN": 61.4, "PBEsol": 61.5, "RPBE": 53.6}, {"member": "shear on (1 1 0) along [1 -1 0]", "note": "In r²SCAN this structure is unstable, or nearly so, even with no load: its lowest phonon is 10.63i THz at q = (1, 0, 0), and its stiffness's least eigenvalue 65 GPa. So the values are those of a crystal that may distort only as far as its cell and symmetry allow.", "r2SCAN": 25.7, "PBEsol": 27.5, "RPBE": 21.8}, {"member": "shear on (1 1 1) along [-1 -1 2]", "note": "In r²SCAN this structure is unstable, or nearly so, even with no load: its lowest phonon is 10.63i THz at q = (1, 0, 0), and its stiffness's least eigenvalue 65 GPa. So the values are those of a crystal that may distort only as far as its cell and symmetry allow.", "r2SCAN": 25.2, "PBEsol": 27.1, "RPBE": 21.4}, {"member": "shear on (1 1 1) along [1 -1 0]", "note": "In r²SCAN this structure is unstable, or nearly so, even with no load: its lowest phonon is 10.63i THz at q = (1, 0, 0), and its stiffness's least eigenvalue 65 GPa. So the values are those of a crystal that may distort only as far as its cell and symmetry allow.", "r2SCAN": 12.1, "PBEsol": 14.3, "RPBE": 12.1}, {"member": "shear on (1 1 1) along [1 1 -2]", "note": "In r²SCAN this structure is unstable, or nearly so, even with no load: its lowest phonon is 10.63i THz at q = (1, 0, 0), and its stiffness's least eigenvalue 65 GPa. So the values are those of a crystal that may distort only as far as its cell and symmetry allow.", "r2SCAN": 10.7, "PBEsol": 12.7, "RPBE": 10.7}, {"member": "uniaxial strain normal to (1 0 0)", "note": "In r²SCAN this structure is unstable, or nearly so, even with no load: its lowest phonon is 10.63i THz at q = (1, 0, 0), and its stiffness's least eigenvalue 65 GPa. So the values are those of a crystal that may distort only as far as its cell and symmetry allow.", "r2SCAN": 35.2, "PBEsol": 36.5, "RPBE": 30.1}, {"member": "uniaxial strain normal to (1 1 0)", "note": "In r²SCAN this structure is unstable, or nearly so, even with no load: its lowest phonon is 10.63i THz at q = (1, 0, 0), and its stiffness's least eigenvalue 65 GPa. So the values are those of a crystal that may distort only as far as its cell and symmetry allow.", "r2SCAN": 49.7, "PBEsol": 51.4, "RPBE": 43.4}, {"member": "uniaxial strain normal to (1 1 1)", "note": "In r²SCAN this structure is unstable, or nearly so, even with no load: its lowest phonon is 10.63i THz at q = (1, 0, 0), and its stiffness's least eigenvalue 65 GPa. So the values are those of a crystal that may distort only as far as its cell and symmetry allow. The peak is far out, so a distortion that the path forbids may well set in much earlier.", "r2SCAN": 85.3, "PBEsol": 85.6, "RPBE": 75.2}, {"member": "biaxial tension in (1 0 0)", "note": "In r²SCAN this structure is unstable, or nearly so, even with no load: its lowest phonon is 10.63i THz at q = (1, 0, 0), and its stiffness's least eigenvalue 65 GPa. So the values are those of a crystal that may distort only as far as its cell and symmetry allow.", "r2SCAN": 39.6, "PBEsol": 41.5, "RPBE": 34.2}, {"member": "biaxial tension in (1 1 0)", "note": "In r²SCAN this structure is unstable, or nearly so, even with no load: its lowest phonon is 10.63i THz at q = (1, 0, 0), and its stiffness's least eigenvalue 65 GPa. So the values are those of a crystal that may distort only as far as its cell and symmetry allow.", "r2SCAN": 58.5, "PBEsol": 59.1, "RPBE": 51.9}, {"member": "biaxial tension in (1 1 1)", "note": "In r²SCAN this structure is unstable, or nearly so, even with no load: its lowest phonon is 10.63i THz at q = (1, 0, 0), and its stiffness's least eigenvalue 65 GPa. So the values are those of a crystal that may distort only as far as its cell and symmetry allow.", "r2SCAN": 35.1, "PBEsol": 36.2, "RPBE": 33.5}, {"member": "hydrostatic tension", "note": "In r²SCAN this structure is unstable, or nearly so, even with no load: its lowest phonon is 10.63i THz at q = (1, 0, 0), and its stiffness's least eigenvalue 65 GPa. So the values are those of a crystal that may distort only as far as its cell and symmetry allow.", "r2SCAN": 53.0, "PBEsol": 54.3, "RPBE": 47.2}]}, {"quantity": "the strain at the peak, in per cent", "methods_and_checks": [{"for": ["tension along [1 0 0]", "tension along [1 1 0]", "tension along [1 1 1]", "tension along [2 1 0]", "tension along [2 1 1]", "tension along [2 2 1]"], "about": "The ideal strength is the first peak of the true stress against the engineering strain, along a path that keeps the cell's periodicity and the symmetry that the load leaves. It is an upper bound for a crystal with no defects, and real ones usually fail far below it. Each functional followed its own path in VASP 6.6.1 (a patched build). On the cases calculated so far, the main method missed its check against published measurements, most of them taken from abstracts or at second hand: the limit in tension should be at least the strength of the best whiskers, nanowires and sheets, and was 2.4 times that at the median of 31 axes. But it was over 10% below in 5, mostly fcc metals along [1 1 0], whose measurements are themselves doubtful. Over all, the order was right in 84% of the pairs whose measurements differ by over 30%."}, {"for": ["compression along [1 0 0]", "compression along [1 1 0]", "compression along [1 1 1]", "uniaxial strain normal to (1 0 0)", "uniaxial strain normal to (1 1 0)", "uniaxial strain normal to (1 1 1)", "biaxial tension in (1 0 0)", "biaxial tension in (1 1 0)", "biaxial tension in (1 1 1)", "hydrostatic tension"], "about": "The ideal strength is the first peak of the true stress against the engineering strain, along a path that keeps the cell's periodicity and the symmetry that the load leaves. It is an upper bound for a crystal with no defects, and real ones usually fail far below it. Each functional followed its own path in VASP 6.6.1 (a patched build). Values of this sort haven't been checked against measurements."}, {"for": ["shear on (0 0 1) along [1 0 0]", "shear on (0 0 1) along [1 1 0]", "shear on (1 1 0) along [0 0 1]", "shear on (1 1 0) along [1 -1 0]", "shear on (1 1 1) along [-1 -1 2]", "shear on (1 1 1) along [1 -1 0]", "shear on (1 1 1) along [1 1 -2]"], "about": "The ideal strength is the first peak of the true stress against the engineering strain, along a path that keeps the cell's periodicity and the symmetry that the load leaves. It is an upper bound for a crystal with no defects, and real ones usually fail far below it. Each functional followed its own path in VASP 6.6.1 (a patched build). On the cases calculated so far, the main method missed its check against published measurements, most of them taken from abstracts or at second hand: a crystal's lowest limit in shear differed from the stress at an indenter's first pop-in by 38% (1.9 GPa) at the median of 22 crystals, and was the higher in 12, and the order was right in 83% of the pairs whose measurements differ by over 30%."}], "members": [{"member": "tension along [1 0 0]", "note": "In r²SCAN this structure is unstable, or nearly so, even with no load: its lowest phonon is 10.63i THz at q = (1, 0, 0), and its stiffness's least eigenvalue 65 GPa. So the values are those of a crystal that may distort only as far as its cell and symmetry allow.", "r2SCAN": 12.5, "PBEsol": 12.5, "RPBE": 12.5}, {"member": "tension along [1 1 0]", "note": "In r²SCAN this structure is unstable, or nearly so, even with no load: its lowest phonon is 10.63i THz at q = (1, 0, 0), and its stiffness's least eigenvalue 65 GPa. So the values are those of a crystal that may distort only as far as its cell and symmetry allow.", "r2SCAN": 6.6, "PBEsol": 7.2, "RPBE": 6.9}, {"member": "tension along [1 1 1]", "note": "In r²SCAN this structure is unstable, or nearly so, even with no load: its lowest phonon is 10.63i THz at q = (1, 0, 0), and its stiffness's least eigenvalue 65 GPa. So the values are those of a crystal that may distort only as far as its cell and symmetry allow. The peak is far out, so a distortion that the path forbids may well set in much earlier.", "r2SCAN": 52.5, "PBEsol": 52.5, "RPBE": 50.0}, {"member": "tension along [2 1 0]", "note": "In r²SCAN this structure is unstable, or nearly so, even with no load: its lowest phonon is 10.63i THz at q = (1, 0, 0), and its stiffness's least eigenvalue 65 GPa. So the values are those of a crystal that may distort only as far as its cell and symmetry allow.", "r2SCAN": 6.2, "PBEsol": 6.6, "RPBE": 6.6}, {"member": "tension along [2 1 1]", "note": "In r²SCAN this structure is unstable, or nearly so, even with no load: its lowest phonon is 10.63i THz at q = (1, 0, 0), and its stiffness's least eigenvalue 65 GPa. So the values are those of a crystal that may distort only as far as its cell and symmetry allow.", "r2SCAN": 25.0, "PBEsol": 25.0, "RPBE": 22.5}, {"member": "tension along [2 2 1]", "note": "In r²SCAN this structure is unstable, or nearly so, even with no load: its lowest phonon is 10.63i THz at q = (1, 0, 0), and its stiffness's least eigenvalue 65 GPa. So the values are those of a crystal that may distort only as far as its cell and symmetry allow. The functionals peak at very different strains, so they may not fail in the same way.", "r2SCAN": 7.5, "PBEsol": 32.5}, {"member": "compression along [1 0 0]", "note": "In PBEsol there is no peak. The stress hadn't clearly fallen at a strain of 30.0%, where the path was ended. Its highest was 464.5 GPa. In r²SCAN this structure is unstable, or nearly so, even with no load: its lowest phonon is 10.63i THz at q = (1, 0, 0), and its stiffness's least eigenvalue 65 GPa. So the values are those of a crystal that may distort only as far as its cell and symmetry allow.", "r2SCAN": 23.5, "RPBE": 25.5}, {"member": "compression along [1 1 0]", "note": "In r²SCAN this structure is unstable, or nearly so, even with no load: its lowest phonon is 10.63i THz at q = (1, 0, 0), and its stiffness's least eigenvalue 65 GPa. So the values are those of a crystal that may distort only as far as its cell and symmetry allow.", "r2SCAN": 6.0, "PBEsol": 6.5, "RPBE": 6.5}, {"member": "compression along [1 1 1]", "note": "In r²SCAN this structure is unstable, or nearly so, even with no load: its lowest phonon is 10.63i THz at q = (1, 0, 0), and its stiffness's least eigenvalue 65 GPa. So the values are those of a crystal that may distort only as far as its cell and symmetry allow.", "r2SCAN": 17.3, "PBEsol": 18.0, "RPBE": 18.0}, {"member": "shear on (0 0 1) along [1 0 0]", "note": "In r²SCAN this structure is unstable, or nearly so, even with no load: its lowest phonon is 10.63i THz at q = (1, 0, 0), and its stiffness's least eigenvalue 65 GPa. So the values are those of a crystal that may distort only as far as its cell and symmetry allow.", "r2SCAN": 11.0, "PBEsol": 11.4, "RPBE": 11.3}, {"member": "shear on (0 0 1) along [1 1 0]", "note": "In r²SCAN this structure is unstable, or nearly so, even with no load: its lowest phonon is 10.63i THz at q = (1, 0, 0), and its stiffness's least eigenvalue 65 GPa. So the values are those of a crystal that may distort only as far as its cell and symmetry allow. The peak is far out, so a distortion that the path forbids may well set in much earlier.", "r2SCAN": 43.7, "PBEsol": 42.0, "RPBE": 42.0}, {"member": "shear on (1 1 0) along [0 0 1]", "note": "In r²SCAN this structure is unstable, or nearly so, even with no load: its lowest phonon is 10.63i THz at q = (1, 0, 0), and its stiffness's least eigenvalue 65 GPa. So the values are those of a crystal that may distort only as far as its cell and symmetry allow. The peak is far out, so a distortion that the path forbids may well set in much earlier. In PBEsol the structure changes abruptly, or the stress dips, just past 48.1% strain and 61.5 GPa, so its highest stress may be another form's.", "r2SCAN": 48.1, "PBEsol": 49.0, "RPBE": 46.1}, {"member": "shear on (1 1 0) along [1 -1 0]", "note": "In r²SCAN this structure is unstable, or nearly so, even with no load: its lowest phonon is 10.63i THz at q = (1, 0, 0), and its stiffness's least eigenvalue 65 GPa. So the values are those of a crystal that may distort only as far as its cell and symmetry allow.", "r2SCAN": 17.5, "PBEsol": 17.5, "RPBE": 17.5}, {"member": "shear on (1 1 1) along [-1 -1 2]", "note": "In r²SCAN this structure is unstable, or nearly so, even with no load: its lowest phonon is 10.63i THz at q = (1, 0, 0), and its stiffness's least eigenvalue 65 GPa. So the values are those of a crystal that may distort only as far as its cell and symmetry allow.", "r2SCAN": 29.9, "PBEsol": 30.2, "RPBE": 28.0}, {"member": "shear on (1 1 1) along [1 -1 0]", "note": "In r²SCAN this structure is unstable, or nearly so, even with no load: its lowest phonon is 10.63i THz at q = (1, 0, 0), and its stiffness's least eigenvalue 65 GPa. So the values are those of a crystal that may distort only as far as its cell and symmetry allow.", "r2SCAN": 9.6, "PBEsol": 10.5, "RPBE": 10.5}, {"member": "shear on (1 1 1) along [1 1 -2]", "note": "In r²SCAN this structure is unstable, or nearly so, even with no load: its lowest phonon is 10.63i THz at q = (1, 0, 0), and its stiffness's least eigenvalue 65 GPa. So the values are those of a crystal that may distort only as far as its cell and symmetry allow.", "r2SCAN": 9.4, "PBEsol": 10.5, "RPBE": 10.5}, {"member": "uniaxial strain normal to (1 0 0)", "note": "In r²SCAN this structure is unstable, or nearly so, even with no load: its lowest phonon is 10.63i THz at q = (1, 0, 0), and its stiffness's least eigenvalue 65 GPa. So the values are those of a crystal that may distort only as far as its cell and symmetry allow.", "r2SCAN": 15.0, "PBEsol": 15.0, "RPBE": 13.5}, {"member": "uniaxial strain normal to (1 1 0)", "note": "In r²SCAN this structure is unstable, or nearly so, even with no load: its lowest phonon is 10.63i THz at q = (1, 0, 0), and its stiffness's least eigenvalue 65 GPa. So the values are those of a crystal that may distort only as far as its cell and symmetry allow.", "r2SCAN": 39.0, "PBEsol": 33.0, "RPBE": 33.0}, {"member": "uniaxial strain normal to (1 1 1)", "note": "In r²SCAN this structure is unstable, or nearly so, even with no load: its lowest phonon is 10.63i THz at q = (1, 0, 0), and its stiffness's least eigenvalue 65 GPa. So the values are those of a crystal that may distort only as far as its cell and symmetry allow. The peak is far out, so a distortion that the path forbids may well set in much earlier.", "r2SCAN": 54.0, "PBEsol": 54.0, "RPBE": 51.0}, {"member": "biaxial tension in (1 0 0)", "note": "In r²SCAN this structure is unstable, or nearly so, even with no load: its lowest phonon is 10.63i THz at q = (1, 0, 0), and its stiffness's least eigenvalue 65 GPa. So the values are those of a crystal that may distort only as far as its cell and symmetry allow.", "r2SCAN": 14.0, "PBEsol": 14.0, "RPBE": 14.0}, {"member": "biaxial tension in (1 1 0)", "note": "In r²SCAN this structure is unstable, or nearly so, even with no load: its lowest phonon is 10.63i THz at q = (1, 0, 0), and its stiffness's least eigenvalue 65 GPa. So the values are those of a crystal that may distort only as far as its cell and symmetry allow.", "r2SCAN": 26.0, "PBEsol": 26.0, "RPBE": 26.0}, {"member": "biaxial tension in (1 1 1)", "note": "In r²SCAN this structure is unstable, or nearly so, even with no load: its lowest phonon is 10.63i THz at q = (1, 0, 0), and its stiffness's least eigenvalue 65 GPa. So the values are those of a crystal that may distort only as far as its cell and symmetry allow.", "r2SCAN": 12.9, "PBEsol": 13.0, "RPBE": 14.0}, {"member": "hydrostatic tension", "note": "In r²SCAN this structure is unstable, or nearly so, even with no load: its lowest phonon is 10.63i THz at q = (1, 0, 0), and its stiffness's least eigenvalue 65 GPa. So the values are those of a crystal that may distort only as far as its cell and symmetry allow.", "r2SCAN": 16.0, "PBEsol": 16.0, "RPBE": 16.0}]}]}